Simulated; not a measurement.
{"formula": "Sr5Pt19", "space_group": "R-3m", "property": "Bader charges", "method": {"name": "r²SCAN, with Bader's analysis of the density", "program": "our DFT code", "known_error": "In our tests on over 100 crystals, our DFT code's and VASP's mean charges of an element differed by 0.01 e in the median, and by about 0.3 e at most, in perchlorates, where our DFT code's match a calculation with all the electrons."}, "notes": ["Sites are numbered by element in the order of the structure's list, and are given only where an element's atoms differ by 0.05 e or more.", "A Bader charge is not an oxidation state: in a salt it's usually smaller, and in an alloy it also counts how the atoms share the space.", "Our own script averages the atoms' charges, and gives any maximum of the density on a bond between two like atoms of a non-metal or metalloid to those atoms.", "Electrons between the atoms, as in an electride, count as an atom's unless the density has a maximum there.", "The values leave out spin–orbit coupling."], "structure": {"cell": {"a": 5.47, "c": 52.758}, "sites": [["Sr", "3a", 0, 0, 0], ["Sr", "6c", 0, 0, 0.079], ["Sr", "6c", 0, 0, 0.1531], ["Pt", "3b", 0, 0, 0.5], ["Pt", "6c", 0, 0, 0.2502], ["Pt", "6c", 0, 0, 0.3331], ["Pt", "6c", 0, 0, 0.4156], ["Pt", "18h", 0.1657, 0.8343, 0.2091], ["Pt", "18h", 0.1665, 0.8335, 0.2921]], "relaxed_in": "r²SCAN", "starting_structure": "a guess, made by putting other elements into another crystal's structure, and relaxing or resizing it with learned potentials"}, "values": {"mean_charges_e": {"Sr": 1.44, "Pt": -0.38}, "charges_of_unlike_sites_e": {"Sr1": 1.48, "Sr2": 1.47, "Sr3": 1.39, "Pt1": -0.61, "Pt2": -0.34, "Pt3": -0.32, "Pt4": -0.31, "Pt5": -0.48, "Pt6": -0.3}, "mean_basin_volumes_Å3": {"Sr": 16.8, "Pt": 19.6}}, "ground_state": {"method": "r²SCAN", "program": "our DFT code", "energy_above_hull_meV_per_atom": 2, "magnetic_order": "none"}, "run_times": {"this_property": ["Our DFT code, r²SCAN single point with Bader charges (24 atoms, 256 k-points): 36 s on 16 vCPUs (Intel Xeon)."]}}